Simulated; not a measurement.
{"formula": "Zr2Rh3Sn2", "space_group": "R3m", "property": "plasma frequency and Fermi velocity", "method": {"name": "r²SCAN", "program": "The DFT code and BoltzTraP2 26.3.1", "known_error": "In our tests on 28 metals, its plasma frequencies missed the measured ones by 13% in the median and were mostly too high, most of all in the magnets Fe and FeSn, at 1.7 and 2.6 times the measured."}, "notes": ["BoltzTraP2 interpolated the bands from 169 irreducible k-points. The sums over the Fermi surface are at 300 K, without spin–orbit coupling. The plasma frequency is Drude's, unscreened. All electrons are taken to have one mean free path λ, which isn't calculated. Correlations that make electrons heavier are left out.", "These are the figures of the magnetic order that is given, and can change much with that order.", "The remaining notes are on the crystal's structure and ground state.", "The magnetic orders were compared without spin–orbit coupling, which is strong on Rh, and can change which is lowest.", "r²SCAN can give a metal moments that are too large, or that the real one lacks, and can choose the wrong order."], "structure": {"cell": {"a": 4.525, "c": 22.132}, "sites": [["Zr", "3a", 0, 0, 0], ["Zr", "3a", 0, 0, 0.4926], ["Rh", "3a", 0, 0, 0.1231], ["Rh", "3a", 0, 0, 0.6196], ["Rh", "3a", 0, 0, 0.8726], ["Sn", "3a", 0, 0, 0.2503], ["Sn", "3a", 0, 0, 0.7438]], "relaxed_in": "r²SCAN", "starting_structure": "a guess, made by putting other elements into another crystal's structure, and relaxing or resizing it with learned potentials"}, "values": {"plasma_frequency_eV": 1.69, "rms_fermi_velocity_1e5_m_per_s": 2.01, "resistivity_times_mean_free_path_1e-16_ohm_m2": 36.3, "lowest_plasma_frequency_eV": 1.63, "highest_plasma_frequency_eV": 1.72, "resistivity_times_mean_free_path_along_best_axis_1e-16_ohm_m2": 35.4, "resistivity_times_mean_free_path_along_worst_axis_1e-16_ohm_m2": 38.3, "spin_polarisation_of_current_percent": 100}, "ground_state": {"method": "r²SCAN", "program": "dft", "energy_above_hull_meV_per_atom": 0, "magnetic_order": "ferromagnetic"}, "notes_on_the_results": {"notes": ["The plasma frequency is 1.72 eV in the ab plane and 1.63 along c, with a root mean square of 1.69.", "The resistivity times λ is 35.4 × 10⁻¹⁶ Ω m² in the ab plane and 38.3 along c, with a harmonic mean of 36.3.", "The mean plasma frequency is 1.69 eV for the majority spin and 0.03 eV for the minority spin, which add in squares. In these sums the two spins have 0.51 and 0.00 states per eV and atom. With one relaxation time, the current's spin polarisation is 100%, in favour of the majority spin."]}, "run_times": {"this_property": ["r²SCAN single point with band energies, 3 runs (7 atoms, 864 k-points, spin-polarised): from 22 s (bands at 169 k-points) to 31 s (bands at 320 k-points) on 16 vCPUs (AMD EPYC), summing to 83 s.", "BoltzTraP2, band interpolation and Boltzmann transport, 2 runs (7 atoms, 11 bands): 4 s (58 irreducible k-points) and 4 s (169 irreducible k-points) on 4 vCPUs (AMD EPYC).", "Together these used 23 vCPU-minutes."]}}